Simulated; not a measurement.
{"formula": "RbYNb6Cl18", "space_group": "R3", "property": "Bader charges", "method": {"name": "r²SCAN+rVV10, with Bader's analysis of the density", "program": "our DFT code", "known_error": "In our tests on over 100 crystals, our DFT code's and VASP's mean charges of an element differed by 0.01 e in the median, and by about 0.3 e at most, in perchlorates, where our DFT code's match a calculation with all the electrons."}, "notes": ["Sites are numbered by element in the order of the structure's list, and are given only where an element's atoms differ by 0.05 e or more.", "A Bader charge is not an oxidation state: in a salt it's usually smaller, and in an alloy it also counts how the atoms share the space.", "Our own script averages the atoms' charges, and gives any maximum of the density on a bond between two like atoms of a non-metal or metalloid to those atoms.", "The remaining notes are on the crystal's structure and ground state.", "The gap of a halide in r²SCAN+rVV10 is typically 25 to 35% too narrow, by our tests."], "structure": {"cell": {"a": 9.265, "c": 25.445}, "sites": [["Rb", "3a", 0, 0, -0.0012], ["Y", "3a", 0, 0, 0.2749], ["Nb", "9b", 0.0398, 0.1978, 0.823], ["Nb", "9b", 0.1766, 0.7079, 0.3966], ["Cl", "9b", 0.0318, 0.2482, 0.2167], ["Cl", "9b", 0.048, 0.233, 0.6659], ["Cl", "9b", 0.0543, 0.2469, 0.4436], ["Cl", "9b", 0.119, 0.701, 0.0029], ["Cl", "9b", 0.1401, 0.7197, 0.776], ["Cl", "9b", 0.1462, 0.7141, 0.5532]], "relaxed_in": "r²SCAN+rVV10", "starting_structure": "a guess, made by putting other elements into another crystal's structure, and relaxing or resizing it with learned potentials"}, "values": {"mean_charges_e": {"Rb": 0.89, "Y": 2.19, "Nb": 1.39, "Cl": -0.63}, "charges_of_unlike_sites_e": {"Cl1": -0.7, "Cl2": -0.6, "Cl3": -0.57, "Cl4": -0.72, "Cl5": -0.6, "Cl6": -0.6}, "mean_basin_volumes_Å3": {"Rb": 27.1, "Y": 14.1, "Nb": 13.7, "Cl": 27.2}}, "ground_state": {"method": "r²SCAN+rVV10", "program": "our DFT code", "energy_above_hull_meV_per_atom": 0, "magnetic_order": "none"}, "notes_on_the_results": {"notes": ["The basins leave out 3% of the cell, where the density is under 0.001 electrons per bohr³."]}, "run_times": {"this_property": ["Our DFT code, r²SCAN+rVV10 single point with Bader charges (26 atoms, 4×4×4 k-mesh): 35 s on 16 vCPUs (Intel Xeon)."]}}